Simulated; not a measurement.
{"material": "F-43m SiC(110) on Fm-3m SrO(100)", "family": "junctions of semiconductors and insulators", "design": {"substrate": "SrO", "film": "SiC", "fit": 1}, "method": "One abrupt interface between two stoichiometric slabs in vacuum, at 0 K, with the film strained to the substrate. Indices are on the axes of each space group's standard setting. Each crystal was relaxed beforehand in r²SCAN+rVV10 in VASP. The learned potential PET-MAD ranked its faces and endings, and with D3 chose the arrangement, and but for magnetic metals and some other magnets set the film's thinning and inner displacements and each slab's far face, which DFT holds as they are. r²SCAN+rVV10 in our DFT code (PAW, 480 eV, dipole correction) relaxed up to 6 Å on each side of the interface, and the same atoms of each slab alone, for up to three pairs of endings. The values are those of the pair with the highest work of separation less the cost of its two cuts, which is the potential's less what the bare slabs gain in DFT. Band edges are those of the unstrained bulk crystals in HSE06, plus any spin–orbit shift from r²SCAN in VASP, lined up by the atoms' potentials in each slab's middle, and followed to the interface along any field there.", "check_against_measurements": {"summary": "The valence offsets were compared with published measurements on 103 pairs, whatever face was measured, and the conduction offsets on 40, many of them derived from measured gaps. They were 0.91 and 0.93 eV off (root mean square). Half of the valence offsets were within 0.38 eV, but 19 missed by over 1 eV, and the worst by 3.9 eV. Sorted afterwards, those with a face that is said to be made neutral by a partly filled plane, or with a warning of a field, did no better than predicting no change, and those with a gap of over 6 eV were about 1.2 eV off. The work and the dipole are unchecked. About a fifth of the library was added after this comparison: most of its magnets, ordered alloys and semimetals, every crystal of over 24 atoms, and those with Pr, Nd or a noble gas.", "properties": {"valence offset": {"bar": "missed, with a mean error in a change of 0.92 eV, against a bar of 0.35 and 1.76 for predicting no change", "least_change_taken_as_resolved": "0.95 eV"}, "conduction offset": {"bar": "missed, with a mean error in a change of 0.70 eV, against a bar of 0.35 and 1.42 for predicting no change", "least_change_taken_as_resolved": "0.95 eV"}}}, "known_limit": "Our DFT code often warns that a k-mesh, which is shifted off Γ, lacks the crystal's symmetry. For 107 bulk crystals with that warning, the HSE06 gaps were within 0.1 eV of VASP's. Its effect on the slabs is untested.", "warnings": ["Nothing tests how far the two crystals would react in time, or whether this interface could be grown. Other faces, endings or oxygen contents can give very different values."], "caution": "Some of these results are doubtful; see the notes after them.", "substrate": {"formula": "SrO", "space_group": "Fm-3m", "lattice_lengths_A": [5.149, 5.149, 5.149], "face": "(100)", "cells_in_the_ending": 1, "outer_planes_before_relaxing": "SrO, SrO at 2.6 Å", "on_the_relaxed_bare_face": "each element's outermost atom lies at a depth of 0.0 Å for Sr and 0.1 Å for O", "hse06_gap_eV": 4.77, "r2scan_rvv10_gap_without_spin_orbit_coupling_eV": 3.75, "spin_orbit_coupling_included": true, "bare_ionisation_energy_eV": 4.81, "bare_electron_affinity_eV": 0.04}, "film": {"formula": "SiC", "space_group": "F-43m", "lattice_lengths_A": [4.35, 4.35, 4.35], "face": "(110)", "cells_in_the_ending": 1, "outer_planes_before_relaxing": "SiC, SiC at 1.5 Å", "on_the_relaxed_bare_face": "each element's outermost atom lies at a depth of 0.0 Å for C and 0.2 Å for Si", "note": "The lattice lengths are the unstrained crystal's, and the bare levels the strained film's.", "hse06_gap_eV": 2.22, "r2scan_rvv10_gap_without_spin_orbit_coupling_eV": 1.68, "spin_orbit_coupling_included": false, "bare_ionisation_energy_eV": 6.68, "bare_electron_affinity_eV": 4.46}, "fit": "6 cells of SiC(110) on 6 of SrO(100), with [1-1-1] along [011], in 79.5 Å² and 228 atoms; the film is strained by +2.5% and −3.4% in the plane and +0.1% along its normal", "values": {"valence_offset_eV": 0.18, "conduction_offset_eV": -2.37, "work_of_separation_J_per_m2": 0.98, "shortest_distance_across_A": 1.65, "interface_dipole_eV": 2.06, "alignment": "straddling (type I), with the lower conduction edge in SiC and the higher valence edge in SiC"}, "standard_errors": {}, "definitions": {"valence_offset_eV": "The film's valence edge less the substrate's.", "conduction_offset_eV": "The film's conduction edge less the substrate's.", "work_of_separation_J_per_m2": "The energy to part the interface into two relaxed slabs, with the film still strained.", "shortest_distance_across_A": "The shortest distance between an atom of the substrate and one of the film.", "interface_dipole_eV": "How far joining raises the film's levels against the substrate's, from where a common vacuum level puts them."}, "search": ["the learned potential PET-MAD, with D3's dispersion, relaxed 32 placings, and has a work of separation of 1.03 J/m² for this one", "SrO ends, before relaxing and in one cell of its face, in SrO, SrO at 2.6 Å", "SiC ends, before relaxing and in one cell of its face, in SiC, SiC at 1.5 Å"], "other_endings": [], "bonding": "shortest distance across 1.65 Å (Si–O, the film's atom first); contacts within 1.17 times their covalent radii and 0.7 Å of both atoms' shortest: Si–O 1.3 per nm² at 1.65 Å, C–Sr 5.0 per nm² at 2.90–3.11 Å, Si–Sr 5.0 per nm² at 3.26–3.49 Å", "structure": {"cell_A": [[7.282, 0.0, 0.0], [0.0, 10.922, 0.0], [0.0, 0.0, 50.4]], "symbols": "Sr O Sr O Sr O Sr O Sr O Sr O Sr O Sr O Sr O Sr O Sr O Sr O Sr O Sr O Sr O Sr O Sr O Sr O Sr O Sr O Sr O Sr O Sr O Sr O Sr O Sr O Sr O Sr O Sr O Sr O Sr O Sr O Sr O Sr O Sr O Sr O Sr O Sr O Sr O Sr O Sr O Sr O Si C Si C Si C Si C Si C Si C Si C Si C Si C Si C Si C Si C Si C Si C Si C Si C Si C Si C Si C Si C Si C Si C Si C Si C Si C Si C Si C Si C Si C Si C Si C Si C Si C Si C Si C Si C Si C Si C Si C Si C Si C Si C Si C Si C Si C Si C Si C Si C Si C Si C Si C Si C Si C Si C Si C Si C Si C Si C Si C Si C Si C Si C Si C Si C Si C Si C Si C Si C Si C Si C Si C Si C", "substrate_atoms": 84, "positions_from_the_learned_potential_A": [[7.28, 0.0, 7.6], [1.82, 1.82, 7.67], [1.82, 1.82, 10.15], [7.28, 0.0, 10.15], [0.0, 0.0, 12.73], [1.82, 1.82, 12.73], [1.82, 1.82, 15.3], [0.0, 0.0, 15.3], [0.0, 0.0, 17.88], [1.82, 1.82, 17.88], [1.82, 1.82, 20.35], [0.04, 0.03, 20.52], [7.22, 10.82, 23.07], [2.2, 1.72, 24.14], [7.28, 3.64, 7.6], [1.82, 5.46, 7.67], [1.82, 5.46, 10.15], [7.28, 3.64, 10.15], [-0.0, 3.64, 12.73], [1.82, 5.46, 12.73], [1.82, 5.46, 15.3], [-0.0, 3.64, 15.3], [-0.0, 3.64, 17.88], [1.82, 5.46, 17.88], [1.8, 5.47, 20.48], [0.06, 3.59, 20.46], [7.17, 3.7, 23.25], [1.81, 5.48, 22.88], [7.28, 7.28, 7.6], [1.82, 9.1, 7.67], [1.82, 9.1, 10.15], [7.28, 7.28, 10.15], [-0.0, 7.28, 12.73], [1.82, 9.1, 12.73], [1.82, 9.1, 15.3], [-0.0, 7.28, 15.3], [-0.0, 7.28, 17.88], [1.82, 9.1, 17.88], [1.84, 9.1, 20.47], [7.26, 7.29, 20.42], [0.02, 7.31, 23.05], [1.8, 9.11, 22.83], [3.64, 0.0, 7.6], [5.46, 1.82, 7.67], [5.46, 1.82, 10.15], [3.64, 0.0, 10.15], [3.64, -0.0, 12.73], [5.46, 1.82, 12.73], [5.46, 1.82, 15.3], [3.64, -0.0, 15.3], [3.64, -0.0, 17.88], [5.46, 1.82, 17.88], [5.46, 1.83, 20.5], [3.61, 0.05, 20.45], [3.72, 10.87, 23.28], [5.52, 1.86, 22.86], [3.64, 3.64, 7.6], [5.46, 5.46, 7.67], [5.46, 5.46, 10.15], [3.64, 3.64, 10.15], [3.64, 3.64, 12.73], [5.46, 5.46, 12.73], [5.46, 5.46, 15.3], [3.64, 3.64, 15.3], [3.64, 3.64, 17.88], [5.46, 5.46, 17.88], [5.48, 5.46, 20.45], [3.58, 3.6, 20.49], [3.66, 3.74, 23.07], [5.5, 5.4, 22.85], [3.64, 7.28, 7.6], [5.46, 9.1, 7.67], [5.46, 9.1, 10.15], [3.64, 7.28, 10.15], [3.64, 7.28, 12.73], [5.46, 9.1, 12.73], [5.46, 9.1, 15.3], [3.64, 7.28, 15.3], [3.64, 7.28, 17.88], [5.46, 9.1, 17.88], [5.44, 9.1, 20.47], [3.67, 7.27, 20.46], [3.66, 7.26, 23.09], [5.46, 9.12, 22.95], [6.7, 3.24, 42.56], [4.99, 3.01, 42.8], [4.4, 3.96, 41.32], [0.14, 2.11, 41.29], [6.82, 3.06, 39.72], [4.98, 3.05, 39.74], [4.4, 3.96, 38.2], [0.13, 2.13, 38.2], [6.83, 3.05, 36.66], [4.98, 3.05, 36.67], [4.4, 3.96, 35.13], [0.13, 2.14, 35.13], [6.83, 3.05, 33.59], [4.98, 3.05, 33.59], [4.4, 3.96, 32.05], [0.13, 2.14, 32.05], [6.84, 3.04, 30.51], [4.99, 3.04, 30.52], [4.4, 3.96, 29.01], [0.13, 2.13, 28.96], [6.83, 3.04, 27.4], [4.99, 3.03, 27.45], [4.25, 4.16, 26.23], [0.1, 2.15, 25.89], [6.7, 8.7, 42.56], [4.99, 8.47, 42.8], [4.4, 9.42, 41.32], [0.14, 7.57, 41.29], [6.82, 8.52, 39.72], [4.98, 8.51, 39.74], [4.4, 9.42, 38.2], [0.13, 7.59, 38.2], [6.83, 8.51, 36.66], [4.98, 8.51, 36.67], [4.4, 9.43, 35.13], [0.13, 7.6, 35.13], [6.83, 8.51, 33.59], [4.98, 8.51, 33.59], [4.4, 9.43, 32.05], [0.13, 7.6, 32.05], [6.83, 8.52, 30.52], [4.98, 8.5, 30.52], [4.39, 9.44, 29.02], [0.13, 7.6, 28.97], [6.84, 8.52, 27.42], [5.01, 8.47, 27.47], [4.31, 9.57, 26.22], [0.14, 7.56, 25.89], [1.85, 5.06, 42.56], [0.14, 4.83, 42.8], [6.82, 5.78, 41.32], [2.56, 3.93, 41.29], [1.97, 4.88, 39.72], [0.12, 4.87, 39.74], [6.83, 5.78, 38.2], [2.55, 3.95, 38.2], [1.97, 4.87, 36.66], [0.13, 4.87, 36.67], [6.83, 5.78, 35.13], [2.55, 3.96, 35.13], [1.97, 4.87, 33.59], [0.13, 4.87, 33.59], [6.83, 5.78, 32.05], [2.55, 3.96, 32.05], [1.98, 4.86, 30.51], [0.13, 4.86, 30.52], [6.83, 5.79, 29.01], [2.55, 3.95, 28.96], [1.97, 4.84, 27.38], [0.13, 4.84, 27.44], [6.68, 5.97, 26.22], [2.55, 3.91, 25.89], [1.85, 10.52, 42.56], [0.14, 10.29, 42.8], [6.82, 0.32, 41.32], [2.56, 9.4, 41.29], [1.97, 10.34, 39.72], [0.12, 10.33, 39.74], [6.83, 0.32, 38.2], [2.55, 9.41, 38.2], [1.97, 10.34, 36.66], [0.13, 10.33, 36.67], [6.83, 0.32, 35.13], [2.55, 9.42, 35.13], [1.97, 10.34, 33.59], [0.13, 10.33, 33.59], [6.83, 0.32, 32.05], [2.55, 9.42, 32.05], [1.97, 10.34, 30.51], [0.13, 10.32, 30.51], [6.82, 0.33, 29.0], [2.55, 9.42, 28.96], [1.98, 10.35, 27.37], [0.14, 10.31, 27.42], [6.68, 0.57, 26.21], [2.61, 9.35, 25.89], [4.28, 6.88, 42.56], [2.56, 6.65, 42.8], [1.97, 7.6, 41.32], [4.99, 5.75, 41.29], [4.4, 6.7, 39.72], [2.55, 6.69, 39.74], [1.97, 7.6, 38.2], [4.98, 5.77, 38.2], [4.4, 6.69, 36.66], [2.55, 6.69, 36.67], [1.97, 7.6, 35.13], [4.98, 5.78, 35.13], [4.4, 6.69, 33.59], [2.55, 6.69, 33.59], [1.97, 7.6, 32.05], [4.98, 5.78, 32.05], [4.4, 6.69, 30.52], [2.56, 6.68, 30.52], [1.97, 7.61, 29.01], [4.98, 5.77, 28.99], [4.39, 6.69, 27.45], [2.56, 6.66, 27.45], [1.86, 7.77, 26.18], [4.97, 5.77, 25.92], [4.28, 1.42, 42.56], [2.56, 1.19, 42.8], [1.97, 2.14, 41.32], [4.99, 0.29, 41.29], [4.4, 1.24, 39.72], [2.55, 1.23, 39.74], [1.97, 2.14, 38.2], [4.98, 0.31, 38.2], [4.4, 1.23, 36.66], [2.55, 1.23, 36.67], [1.97, 2.14, 35.13], [4.98, 0.32, 35.13], [4.4, 1.23, 33.59], [2.55, 1.23, 33.59], [1.97, 2.14, 32.05], [4.98, 0.32, 32.05], [4.39, 1.23, 30.51], [2.55, 1.23, 30.48], [1.97, 2.14, 28.92], [4.97, 0.32, 28.95], [4.36, 1.24, 27.38], [2.53, 1.23, 27.31], [1.9, 2.21, 25.69], [4.98, 0.25, 25.89]], "relaxed_positions_A": [[7.28, 0.0, 7.6], [1.82, 1.82, 7.67], [1.82, 1.82, 10.15], [7.28, 0.0, 10.15], [0.0, 0.0, 12.73], [1.82, 1.82, 12.73], [1.82, 1.82, 15.3], [0.0, 0.0, 15.3], [0.0, 0.0, 17.88], [1.82, 1.82, 17.88], [1.82, 1.81, 20.33], [0.03, 0.02, 20.54], [7.2, 10.8, 23.06], [2.21, 1.74, 24.18], [7.28, 3.64, 7.6], [1.82, 5.46, 7.67], [1.82, 5.46, 10.15], [7.28, 3.64, 10.15], [0.0, 3.64, 12.73], [1.82, 5.46, 12.73], [1.82, 5.46, 15.3], [0.0, 3.64, 15.3], [0.0, 3.64, 17.88], [1.82, 5.46, 17.88], [1.8, 5.46, 20.46], [0.05, 3.58, 20.49], [7.18, 3.68, 23.17], [1.79, 5.48, 22.87], [7.28, 7.28, 7.6], [1.82, 9.1, 7.67], [1.82, 9.1, 10.15], [7.28, 7.28, 10.15], [0.0, 7.28, 12.73], [1.82, 9.1, 12.73], [1.82, 9.1, 15.3], [0.0, 7.28, 15.3], [0.0, 7.28, 17.88], [1.82, 9.1, 17.88], [1.84, 9.09, 20.46], [7.25, 7.29, 20.43], [0.01, 7.29, 23.02], [1.77, 9.09, 22.83], [3.64, 0.0, 7.6], [5.46, 1.82, 7.67], [5.46, 1.82, 10.15], [3.64, 0.0, 10.15], [3.64, 0.0, 12.73], [5.46, 1.82, 12.73], [5.46, 1.82, 15.3], [3.64, 0.0, 15.3], [3.64, 0.0, 17.88], [5.46, 1.82, 17.88], [5.46, 1.81, 20.48], [3.6, 0.03, 20.47], [3.69, 10.87, 23.25], [5.49, 1.84, 22.85], [3.64, 3.64, 7.6], [5.46, 5.46, 7.67], [5.46, 5.46, 10.15], [3.64, 3.64, 10.15], [3.64, 3.64, 12.73], [5.46, 5.46, 12.73], [5.46, 5.46, 15.3], [3.64, 3.64, 15.3], [3.64, 3.64, 17.88], [5.46, 5.46, 17.88], [5.47, 5.45, 20.44], [3.58, 3.6, 20.49], [3.66, 3.71, 23.04], [5.49, 5.37, 22.85], [3.64, 7.28, 7.6], [5.46, 9.1, 7.67], [5.46, 9.1, 10.15], [3.64, 7.28, 10.15], [3.64, 7.28, 12.73], [5.46, 9.1, 12.73], [5.46, 9.1, 15.3], [3.64, 7.28, 15.3], [3.64, 7.28, 17.88], [5.46, 9.1, 17.88], [5.44, 9.1, 20.47], [3.67, 7.27, 20.47], [3.66, 7.23, 23.07], [5.43, 9.1, 22.98], [6.71, 3.26, 42.58], [5.0, 3.04, 42.82], [4.41, 3.99, 41.34], [0.15, 2.14, 41.3], [6.83, 3.08, 39.74], [4.99, 3.07, 39.76], [4.41, 3.99, 38.22], [0.14, 2.16, 38.22], [6.84, 3.08, 36.68], [4.99, 3.07, 36.68], [4.41, 3.99, 35.14], [0.14, 2.16, 35.14], [6.84, 3.08, 33.6], [4.99, 3.07, 33.6], [4.41, 3.99, 32.06], [0.14, 2.16, 32.06], [6.84, 3.07, 30.52], [5.0, 3.06, 30.53], [4.4, 3.98, 29.02], [0.14, 2.17, 28.98], [6.84, 3.06, 27.4], [5.0, 3.05, 27.46], [4.27, 4.18, 26.21], [0.1, 2.18, 25.89], [6.71, 8.73, 42.58], [5.0, 8.5, 42.82], [4.41, 9.45, 41.34], [0.15, 7.6, 41.3], [6.83, 8.54, 39.74], [4.99, 8.53, 39.76], [4.41, 9.45, 38.22], [0.14, 7.62, 38.22], [6.84, 8.54, 36.68], [4.99, 8.53, 36.68], [4.41, 9.45, 35.14], [0.14, 7.62, 35.14], [6.84, 8.54, 33.6], [4.99, 8.53, 33.6], [4.41, 9.45, 32.06], [0.14, 7.62, 32.06], [6.84, 8.54, 30.53], [4.99, 8.53, 30.53], [4.4, 9.46, 29.01], [0.14, 7.63, 28.99], [6.85, 8.54, 27.41], [5.02, 8.49, 27.47], [4.34, 9.58, 26.18], [0.14, 7.59, 25.91], [1.86, 5.09, 42.58], [0.15, 4.86, 42.82], [6.83, 5.81, 41.34], [2.57, 3.96, 41.3], [1.98, 4.9, 39.74], [0.13, 4.89, 39.76], [6.84, 5.81, 38.22], [2.56, 3.98, 38.22], [1.98, 4.9, 36.68], [0.14, 4.89, 36.68], [6.84, 5.81, 35.14], [2.56, 3.98, 35.14], [1.98, 4.9, 33.6], [0.14, 4.89, 33.6], [6.84, 5.81, 32.06], [2.56, 3.98, 32.06], [1.98, 4.89, 30.52], [0.14, 4.89, 30.53], [6.84, 5.81, 29.02], [2.56, 3.98, 28.97], [1.99, 4.87, 27.38], [0.15, 4.86, 27.45], [6.71, 5.98, 26.2], [2.56, 3.95, 25.89], [1.86, 10.55, 42.58], [0.15, 10.32, 42.82], [6.83, 0.34, 41.34], [2.57, 9.42, 41.3], [1.98, 10.36, 39.74], [0.13, 10.35, 39.76], [6.84, 0.35, 38.22], [2.56, 9.44, 38.22], [1.98, 10.36, 36.68], [0.14, 10.35, 36.68], [6.84, 0.35, 35.14], [2.56, 9.44, 35.14], [1.98, 10.36, 33.6], [0.14, 10.35, 33.6], [6.84, 0.35, 32.06], [2.56, 9.44, 32.06], [1.99, 10.36, 30.52], [0.14, 10.35, 30.53], [6.83, 0.36, 29.0], [2.56, 9.45, 28.97], [2.0, 10.38, 27.37], [0.16, 10.34, 27.43], [6.7, 0.58, 26.21], [2.61, 9.39, 25.9], [4.29, 6.91, 42.58], [2.57, 6.68, 42.82], [1.98, 7.63, 41.34], [5.0, 5.78, 41.3], [4.41, 6.72, 39.74], [2.56, 6.71, 39.76], [1.98, 7.63, 38.22], [4.99, 5.8, 38.22], [4.41, 6.72, 36.68], [2.56, 6.71, 36.68], [1.98, 7.63, 35.14], [4.99, 5.8, 35.14], [4.41, 6.72, 33.6], [2.56, 6.71, 33.6], [1.98, 7.63, 32.06], [4.99, 5.8, 32.06], [4.41, 6.72, 30.53], [2.57, 6.7, 30.53], [1.98, 7.64, 29.01], [4.99, 5.8, 29.0], [4.4, 6.71, 27.44], [2.57, 6.68, 27.46], [1.88, 7.79, 26.17], [4.97, 5.8, 25.94], [4.29, 1.44, 42.58], [2.57, 1.22, 42.82], [1.98, 2.16, 41.34], [5.0, 0.32, 41.3], [4.41, 1.26, 39.74], [2.56, 1.25, 39.76], [1.98, 2.17, 38.22], [4.99, 0.34, 38.22], [4.41, 1.26, 36.68], [2.56, 1.25, 36.68], [1.98, 2.17, 35.14], [4.99, 0.34, 35.14], [4.41, 1.26, 33.6], [2.56, 1.25, 33.6], [1.98, 2.17, 32.06], [4.99, 0.34, 32.06], [4.41, 1.25, 30.52], [2.56, 1.25, 30.5], [1.98, 2.16, 28.93], [4.98, 0.35, 28.97], [4.37, 1.26, 27.38], [2.54, 1.25, 27.33], [1.91, 2.22, 25.73], [4.99, 0.28, 25.9]], "largest_force_eV_per_A": 0.047}, "notes_on_the_results": {"warnings": ["Alone, the slab of SiC has states deep in its gap, as a face that isn't fully reconstructed does. Its bare levels, the dipole and the work may therefore be far from a real surface's, and so may the line-up where the crystals hardly bond.", "The joined cell has rearranged, moving an atom of O in SrO by 1.2 Å, and another search could end elsewhere."]}, "run_times": ["structure search with the learned potential PET-MAD and D3 (228 atoms): 581 s on 16 vCPUs (AMD EPYC).", "r²SCAN+rVV10 potentials and edges of a bulk crystal in our DFT code, 2 runs (2 atoms): 6 s each on 16 vCPUs (Intel Xeon).", "HSE06 band edges of a bulk crystal in our DFT code, 2 runs (2 atoms): 6 to 8 s each on 16 vCPUs (Intel Xeon).", "r²SCAN+rVV10 relaxation of a slab in our DFT code, 3 runs (84 to 228 atoms): 48 to 523 s each on 16 vCPUs (AMD EPYC, Intel Xeon).", "r²SCAN+rVV10 single point of a slab in our DFT code, 3 runs (84 to 228 atoms): 36 to 227 s each on 16 vCPUs (AMD EPYC)."]}